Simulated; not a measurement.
{"formula": "Ag2SiSe3", "space_group": "P2_1/c", "property": "phonon spectrum", "method": {"name": "harmonic phonons by finite displacements in r²SCAN", "program": "The DFT code for the forces and phonopy 4.13 for the interpolation, with our own scripts for the force constants and sums", "known_error": "In our tests of r²SCAN on insulators without moments, the highest optical frequency at Γ, without any longitudinal shift, was typically 1.3% from the measured one (91 crystals) and the entropy at 298 K 1.2% (62), with nine in ten within about 6 and 4%, but one soft polar mode was 30% too low."}, "notes": ["The force constants are from frozen waves at 8 distinct wavevectors, on a superlattice that is at least 13 Å across.", "The LO–TO splitting is from Born charges and ε∞ found by perturbation theory with r²SCAN.", "The sums over the modes are given whether or not the crystal survives to each temperature, and leave out anharmonicity and thermal expansion.", "An instability between the calculated wavevectors could be missed, as could a weak one to a uniform strain.", "The Debye temperature is that of a Debye spectrum with the same mean frequency, and can lie far from the usual one, which rests on the sound waves.", "The dispersion's lines are in the reciprocal axes of the conventional cell, and run from Γ up to the wave that doubles the primitive cell. A point with * is interpolated, which is least sure for the lowest branches, and can make a real mode imaginary. At ζ = 0 the longitudinal modes have their shift for that direction.", "Wavevectors q are in the reciprocal axes of the conventional cell.", "The remaining notes are on the crystal's structure and ground state.", "r²SCAN puts Cu's and Ag's filled d levels too high, so such a compound's gap is typically 0.6 to 1.1 eV too narrow, and can close."], "values": {"has_imaginary_modes": false, "highest_frequency_cm-1": 461, "optical_frequencies_at_gamma_cm-1": [27, 27, 28, 31, 31, 34, 35, 38, 44, 46, 50, 54, 57, 58, 59, 61, 61, 63, 66, 71, 75, 78, 79, 88, 89, 92, 98, 100, 100, 101, 102, 107, 109, 111, 118, 119, 126, 127, 128, 129, 131, 147, 156, 158, 164, 164, 167, 168, 171, 172, 174, 175, 178, 213, 213, 224, 226, 317, 318, 381, 384, 414, 416, 427, 428, 433, 440, 443, 461], "frequencies_at_zone_boundary_cm-1": {"q = (0, 0, 1/2)": [20, 20, 21, 21, 27, 27, 32, 32, 33, 33, 39, 39, 50, 50, 54, 54, 59, 59, 61, 61, 64, 64, 72, 72, 82, 82, 88, 88, 97, 97, 100, 100, 103, 103, 108, 108, 114, 114, 124, 124, 128, 128, 130, 130, 151, 151, 160, 160, 168, 168, 169, 169, 171, 171, 177, 177, 213, 213, 225, 225, 318, 318, 383, 383, 413, 413, 428, 428, 441, 441, 461, 461], "q = (0, 1/2, 1/2)": [21, 21, 27, 27, 32, 32, 34, 34, 39, 39, 42, 42, 46, 46, 49, 49, 59, 59, 61, 61, 62, 62, 80, 80, 82, 82, 93, 93, 99, 99, 99, 99, 104, 104, 105, 105, 113, 113, 123, 123, 130, 130, 130, 130, 156, 156, 157, 157, 161, 161, 169, 169, 171, 171, 177, 177, 214, 214, 226, 226, 317, 317, 389, 389, 415, 415, 437, 437, 438, 438, 448, 448], "q = (0, 1/2, 0)": [23, 23, 24, 24, 32, 32, 34, 34, 39, 39, 42, 42, 46, 46, 50, 50, 58, 58, 62, 62, 62, 62, 78, 78, 82, 82, 94, 94, 95, 95, 101, 101, 105, 105, 107, 107, 111, 111, 122, 122, 129, 129, 132, 132, 154, 154, 158, 158, 161, 161, 168, 168, 172, 172, 177, 177, 214, 214, 226, 226, 317, 317, 391, 391, 415, 415, 431, 431, 440, 440, 449, 449], "q = (1/2, 0, 1/2)": [25, 25, 28, 28, 31, 31, 34, 34, 37, 37, 42, 42, 46, 46, 52, 52, 57, 57, 65, 65, 66, 66, 76, 76, 80, 80, 91, 91, 97, 97, 99, 99, 102, 102, 111, 111, 115, 115, 122, 122, 128, 128, 131, 131, 150, 150, 159, 159, 165, 165, 170, 170, 172, 172, 174, 174, 214, 214, 226, 226, 317, 317, 388, 388, 418, 418, 433, 433, 439, 439, 450, 450], "q = (1/2, 0, 0)": [25, 27, 27, 29, 30, 32, 34, 34, 37, 38, 42, 42, 44, 46, 50, 54, 54, 59, 64, 65, 66, 71, 74, 77, 80, 82, 90, 90, 93, 96, 98, 99, 102, 105, 110, 115, 116, 120, 121, 122, 123, 129, 131, 132, 147, 153, 156, 163, 164, 168, 169, 169, 170, 174, 174, 175, 214, 214, 226, 226, 317, 317, 383, 390, 415, 419, 433, 435, 440, 441, 448, 450], "q = (1/2, 1/2, 0)": [27, 27, 30, 30, 32, 32, 34, 34, 38, 38, 42, 42, 47, 47, 51, 51, 53, 53, 55, 55, 68, 68, 81, 81, 82, 82, 89, 89, 96, 96, 109, 109, 111, 111, 116, 116, 117, 117, 123, 123, 127, 127, 130, 130, 152, 152, 155, 155, 159, 159, 168, 168, 170, 170, 175, 175, 212, 212, 227, 227, 317, 317, 388, 388, 415, 415, 434, 434, 446, 446, 450, 450], "q = (1/2, 1/2, 1/2)": [29, 29, 30, 30, 33, 33, 33, 33, 36, 36, 42, 42, 46, 46, 51, 51, 51, 51, 59, 59, 66, 66, 81, 81, 85, 85, 87, 87, 93, 93, 110, 110, 113, 113, 113, 113, 116, 116, 124, 124, 126, 126, 130, 130, 152, 152, 155, 155, 160, 160, 169, 169, 170, 170, 175, 175, 212, 212, 227, 227, 317, 317, 388, 388, 415, 415, 434, 434, 446, 446, 449, 449]}, "dispersion_cm-1": {"(ζ, 0, 0)": {"ζ = 0": [0, 0, 0, 27, 27, 28, 31, 31, 34, 35, 40, 44, 46, 50, 54, 58, 59, 59, 61, 61, 63, 67, 71, 75, 78, 80, 89, 92, 92, 99, 100, 101, 101, 102, 107, 109, 111, 118, 119, 126, 127, 128, 129, 131, 147, 156, 158, 164, 164, 167, 168, 171, 174, 174, 175, 178, 213, 213, 224, 226, 317, 318, 381, 397, 415, 416, 427, 428, 437, 440, 443, 461], "ζ = 1/4*": [20, 20, 24, 24, 28, 32, 32, 35, 36, 39, 39, 43, 46, 49, 52, 55, 56, 58, 60, 64, 67, 68, 72, 72, 81, 82, 86, 90, 94, 97, 98, 101, 101, 104, 107, 111, 114, 118, 121, 124, 125, 128, 130, 133, 150, 151, 159, 160, 166, 166, 168, 170, 172, 173, 175, 176, 213, 214, 225, 226, 317, 318, 382, 394, 416, 416, 429, 433, 437, 442, 444, 457], "ζ = 1/2": [25, 27, 27, 29, 30, 32, 34, 34, 37, 38, 42, 42, 44, 46, 50, 54, 54, 59, 64, 65, 66, 71, 74, 77, 80, 82, 90, 90, 93, 96, 98, 99, 102, 105, 110, 115, 116, 120, 121, 122, 123, 129, 131, 132, 147, 153, 156, 163, 164, 168, 169, 169, 170, 174, 174, 175, 214, 214, 226, 226, 317, 317, 383, 390, 415, 419, 433, 435, 440, 441, 448, 450]}, "(0, ζ, 0)": {"ζ = 0": [0, 0, 0, 27, 28, 28, 31, 31, 34, 35, 38, 44, 46, 50, 54, 57, 58, 59, 61, 62, 63, 66, 71, 75, 79, 79, 88, 89, 92, 98, 100, 101, 101, 105, 107, 109, 111, 118, 119, 126, 127, 128, 129, 131, 151, 156, 158, 164, 165, 167, 168, 171, 172, 175, 175, 178, 213, 213, 224, 226, 317, 318, 384, 399, 414, 416, 427, 428, 433, 440, 443, 461], "ζ = 1/4*": [17, 18, 23, 25, 27, 29, 33, 34, 37, 38, 40, 45, 46, 46, 54, 54, 55, 56, 59, 62, 65, 67, 72, 75, 83, 84, 86, 88, 94, 96, 98, 99, 104, 108, 109, 111, 111, 118, 121, 122, 125, 128, 131, 132, 151, 157, 158, 160, 162, 166, 168, 171, 171, 174, 175, 178, 213, 214, 225, 226, 317, 318, 386, 397, 414, 416, 428, 433, 433, 441, 445, 457], "ζ = 1/2": [23, 23, 24, 24, 32, 32, 34, 34, 39, 39, 42, 42, 46, 46, 50, 50, 58, 58, 62, 62, 62, 62, 78, 78, 82, 82, 94, 94, 95, 95, 101, 101, 105, 105, 107, 107, 111, 111, 122, 122, 129, 129, 132, 132, 154, 154, 158, 158, 161, 161, 168, 168, 172, 172, 177, 177, 214, 214, 226, 226, 317, 317, 391, 391, 415, 415, 431, 431, 440, 440, 449, 449]}, "(0, 0, ζ)": {"ζ = 0": [0, 0, 0, 27, 27, 28, 31, 31, 34, 35, 38, 44, 46, 50, 54, 58, 59, 61, 61, 61, 63, 68, 71, 75, 78, 84, 88, 89, 92, 100, 101, 101, 102, 102, 107, 109, 111, 118, 119, 126, 127, 128, 129, 131, 147, 156, 158, 164, 164, 167, 168, 171, 172, 174, 175, 178, 213, 213, 224, 226, 317, 318, 381, 385, 414, 416, 427, 428, 440, 443, 459, 461], "ζ = 1/4*": [11, 11, 20, 26, 27, 28, 29, 32, 33, 34, 37, 45, 46, 52, 55, 56, 59, 60, 60, 61, 62, 69, 69, 74, 79, 83, 88, 88, 94, 99, 100, 101, 101, 104, 106, 109, 111, 117, 120, 126, 127, 128, 129, 131, 148, 154, 159, 162, 167, 168, 168, 170, 172, 173, 176, 178, 213, 213, 225, 226, 317, 318, 382, 384, 413, 415, 427, 429, 440, 442, 460, 461], "ζ = 1/2": [20, 20, 21, 21, 27, 27, 32, 32, 33, 33, 39, 39, 50, 50, 54, 54, 59, 59, 61, 61, 64, 64, 72, 72, 82, 82, 88, 88, 97, 97, 100, 100, 103, 103, 108, 108, 114, 114, 124, 124, 128, 128, 130, 130, 151, 151, 160, 160, 168, 168, 169, 169, 171, 171, 177, 177, 213, 213, 225, 225, 318, 318, 383, 383, 413, 413, 428, 428, 441, 441, 461, 461]}}, "density_of_states": {"bin_width_cm-1": 25, "percent_of_modes": [3, 18, 11, 11, 13, 6, 14, 2, 3, 2, 0, 0, 3, 0, 0, 3, 3, 7, 1]}, "mean_frequency_cm-1": 153, "mean_frequency_by_element_cm-1": {"Ag": 69, "Si": 356, "Se": 142}, "debye_temperature_of_the_mean_frequency_K": 293, "widest_gap_cm-1": 90, "branch_groups": [{"branches": 44, "range_cm-1": [0, 133], "kinetic_energy_percent": {"Ag": 51, "Se": 45}}, {"branches": 12, "range_cm-1": [146, 178], "kinetic_energy_percent": {"Se": 83, "Ag": 14}}, {"branches": 2, "range_cm-1": [212, 214], "kinetic_energy_percent": {"Se": 98}}, {"branches": 2, "range_cm-1": [224, 227], "kinetic_energy_percent": {"Se": 99}}, {"branches": 2, "range_cm-1": [317, 318], "kinetic_energy_percent": {"Si": 83, "Se": 17}}, {"branches": 2, "range_cm-1": [381, 399], "kinetic_energy_percent": {"Si": 82, "Se": 18}}, {"branches": 2, "range_cm-1": [413, 419], "kinetic_energy_percent": {"Si": 81, "Se": 19}}, {"branches": 6, "range_cm-1": [427, 461], "kinetic_energy_percent": {"Si": 84, "Se": 16}}], "zero_point_energy_meV_per_atom": 28.4, "vibrational_free_energy_meV_per_atom": {"50 K": 27, "100 K": 19, "200 K": -8, "298 K": -46, "600 K": -205, "1000 K": -476}, "vibrational_entropy_J_per_K_mol_atoms": {"50 K": 8.9, "100 K": 18.9, "200 K": 32.6, "298 K": 41.6, "600 K": 58.4, "1000 K": 71.0}, "isochoric_heat_capacity_J_per_K_mol_atoms": {"50 K": 11.4, "100 K": 17.4, "200 K": 21.8, "298 K": 23.3, "600 K": 24.5, "1000 K": 24.8}, "isochoric_specific_heat_at_298_K_J_per_g_K": 0.291, "mean_on_site_force_constant_N_per_m": {"Ag": 41, "Si": 234, "Se": 126}, "rms_displacement_along_one_axis_at_298_K_Å": {"Ag": 0.19, "Si": 0.115, "Se": 0.131}, "rms_displacement_along_one_axis_at_0_K_Å": {"Ag": 0.056, "Si": 0.051, "Se": 0.047}, "rms_displacement_by_axis_at_298_K_Å": {"Ag": {"a": 0.176, "b": 0.171, "c": 0.219}, "Si": {"a": 0.114, "b": 0.113, "c": 0.118}, "Se": {"a": 0.127, "b": 0.132, "c": 0.133}}}, "structure": {"cell": {"a": 6.865, "b": 6.967, "c": 13.838, "beta": 117.86}, "sites": [["Ag", "4e", 0.013, 0.1344, 0.3654], ["Ag", "4e", 0.266, 0.5412, 0.7605], ["Si", "4e", 0.341, 0.6551, 0.4993], ["Se", "4e", 0.0387, 0.7473, 0.8476], ["Se", "4e", 0.3448, 0.1772, 0.0239], ["Se", "4e", 0.3874, 0.6964, 0.1523]], "relaxed_in": "r²SCAN", "starting_structure": "a guess, made by putting other elements into another crystal's structure, and relaxing or resizing it with learned potentials"}, "ground_state": {"method": "r²SCAN", "program": "dft", "energy_above_hull_meV_per_atom": 18, "magnetic_order": "none"}, "notes_on_the_results": {"notes": ["The optical frequencies at Γ are without the shift of the longitudinal modes, which takes none above the highest.", "The zone's boundary is listed only where a wave doubles the cell. The softest mode there has 60% of its kinetic energy on Ag and 36% on Se. Ag moves furthest.", "The remaining notes are on the crystal's structure and ground state.", "An estimate puts this formula's other structure higher. It rests on a stored DFT result in the DFT code's r²SCAN+rVV10, shifted by a fit to the scale of the DFT code's r²SCAN. Only the shift depends on a structure that a learned potential relaxed."]}, "run_times": {"this_property": ["r²SCAN single point, 163 runs: from 22 s (24 atoms, 64 k-points) to 3.2 min (48 atoms, 32 k-points) on 16 vCPUs, summing to 2.8 h.", "r²SCAN DFPT permittivity and Born charges with their ground state (24 atoms, 48 k-points, further k-points of its own for the field's response): 5.1 min on 16 vCPUs (AMD EPYC).", "phonopy, phonon spectrum and thermal properties from given force constants (24 atoms): 10 s on 4 vCPUs (Intel Xeon).", "phonopy, phonon density of states from given force constants (24 atoms): 2 s on 4 vCPUs (Intel Xeon).", "phonopy, phonon dispersion from given force constants (24 atoms): 2 s on 4 vCPUs (Intel Xeon).", "Together these used 47 vCPU-hours."]}}